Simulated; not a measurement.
{"formula": "YIrC2", "space_group": "Amm2", "property": "Bader charges", "method": {"name": "r²SCAN, with Bader's analysis of the density", "program": "our DFT code", "known_error": "In our tests on over 100 crystals, our DFT code's and VASP's mean charges of an element differed by 0.01 e in the median, and by about 0.3 e at most, in perchlorates, where our DFT code's match a calculation with all the electrons."}, "notes": ["A Bader charge is not an oxidation state: in a salt it's usually smaller, and in an alloy it also counts how the atoms share the space.", "Our own script averages the atoms' charges, and gives any maximum of the density on a bond between two like atoms of a non-metal or metalloid to those atoms.", "Electrons between the atoms, as in an electride, count as an atom's unless the density has a maximum there.", "The values leave out spin–orbit coupling."], "structure": {"cell": {"a": 3.595, "b": 4.611, "c": 6.542}, "sites": [["Y", "2a", 0, 0, 0], ["Ir", "2b", 0.5, 0, 0.375], ["C", "4e", 0.5, 0.1479, 0.682]], "relaxed_in": "r²SCAN", "starting_structure": "a guess, made by putting other elements into another crystal's structure, and relaxing or resizing it with learned potentials"}, "values": {"mean_charges_e": {"Y": 1.92, "Ir": -0.34, "C": -0.79}, "mean_basin_volumes_Å3": {"Y": 13.5, "Ir": 19.6, "C": 10.6}}, "ground_state": {"method": "r²SCAN", "program": "our DFT code", "energy_above_hull_meV_per_atom": 96, "magnetic_order": "none"}, "run_times": {"this_property": ["Our DFT code, r²SCAN single point with Bader charges (4 atoms, 4,000 k-points): 23 s on 4 vCPUs (AMD EPYC)."]}}